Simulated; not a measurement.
{"property": "nucleation of a metal on a surface: a small cluster, flat against heaped", "metal": "Mo", "atoms": 2, "substrate": "bare AlN(10-10)", "series": ["Mo clusters on bare AlN(10-10), by the number of atoms", "Clusters of 2 atoms on bare AlN(10-10), by the metal", "Clusters of 2 Mo atoms, by the substrate"], "slab": "The slab was cut from the bulk crystal, with 4 bilayers and a bare, relaxed back. The lowest 2 are held. Its cell has 96 atoms.", "method": "Plane-wave PAW DFT, with a dipole correction, a 2×2 k-mesh and 0.03 eV of Gaussian smearing, from which the energies are extrapolated to none. r²SCAN+rVV10 (cutoff 510 eV) chose the structures. PBEsol (510 eV) and rev-vdW-DF2 (510 eV) relaxed those again wherever they give a value, with no wider search. All are on r²SCAN+rVV10's lattice. HSE06+D3(BJ) (510 eV) gives single points on r²SCAN+rVV10's structures. In the DFT code each final energy had a search for lower electronic states with collinear spins, which doesn't try every magnetic order. There is no spin–orbit, zero-point or thermal term, and no vibrations were calculated. The free atom is in each method's lowest state, which needn't be the real atom's.", "search": "The learned potentials PET-MAD-S v1.6.0 and PET-OMat-S v1.0.0 (with D3) and a third one relaxed 350 random, grown and altered starts, and any that split or came within 4.3 Å of its periodic image was dropped. r²SCAN+rVV10 at 450 eV on a 1×1 k-mesh shifted off Γ began to relax 10 of their low structures, and went on with 4, of which 3 had the full settings. A potential also chose some of the relaxations' steps, but every structure here ends on DFT's own forces (at most 0.06 eV/Å, or 0.08 in the other relaxed methods).", "definitions": "A cluster is heaped if an atom sits on top of others, or stands over 1.2 Å above one and clearly further from the slab, so an upright one counts. Any other is called flat, and can be tilted, puckered or even three-dimensional. Either may be a saddle. One under which a bond of the slab has parted counts apart, as reacted. Reactions, alloying and defects weren't searched for. But for their difference, the energies are of the lower of flat and heaped, and a positive binding is a gain.", "known_errors": "This method missed our own marks against measurements. In r²SCAN+rVV10, dimers' binding on metals had a median error of 47% (0.09 eV; always guessing the measured median gives 34%), too strong in 6 of 14, with the right sign in 10 of 11 changes over 0.1 eV. Lone atoms' binding, nearly all on metals, had a median error of 26% (0.53 eV; always guessing the measured median gives 15%), too strong in 21 of 26, with the right sign in 48 of 62 changes over 0.1 eV. Whether the flat cluster of six is the lower gave the observed wetting in 50 of 59 pairs, and wrongly said 'wets' in 9 and 'does not wet' in 0, while guessing that metals alone are wetted gets 50. No nitride, silica or passivated face was among these. A search of twice the effort from another seed, on 25 random pairs of this sort, ended over 0.1 eV lower for 8 of 129 structures and as much higher for 1 (by at most 1.2 eV, or 11% of that one's binding against free atoms). It found 6 forms that the first hadn't, and missed 3. With a denser mesh (and a metal one layer thicker) or a wider sheet, the binding per atom of 12 clusters of four against free atoms moved by at most 0.09 eV (2%). Heaped less flat moved by at most 0.11 eV (10% of its mean size), but for one case whose new search missed the lowest heap, by 2.0 eV.", "energies_eV": {"heaped less flat, for the whole cluster (positive if flat is lower)": {"r²SCAN+rVV10": 1.78, "PBEsol": 2.12, "HSE06+D3(BJ)": 1.8}, "binding per atom, against lone adatoms": {"r²SCAN+rVV10": 1.14, "PBEsol": 1.43, "rev-vdW-DF2": 1.43, "HSE06+D3(BJ)": 1.04}, "binding of the last atom, against a lone adatom": {"r²SCAN+rVV10": 2.28, "PBEsol": 2.87, "rev-vdW-DF2": 2.86, "HSE06+D3(BJ)": 2.08}, "energy per atom over the bulk metal": {"r²SCAN+rVV10": 2.66, "PBEsol": 2.74, "rev-vdW-DF2": 2.57}, "binding per atom, against free atoms": {"r²SCAN+rVV10": 3.32, "PBEsol": 4.38, "rev-vdW-DF2": 4.19, "HSE06+D3(BJ)": 3.39}}, "agreement_on_the_sign": {"heaped less flat, for the whole cluster (positive if flat is lower)": "all 3 methods agree", "binding per atom, against lone adatoms": "all 4 methods agree"}, "changes_of_form": ["In rev-vdW-DF2 the heaped cluster became flat."], "structures_in_r²SCAN+rVV10": {"surface_cell_ang": [[10.56, 0.0], [-4.69, 8.77]], "flat": {"shape": "a line", "raised_atoms": 0, "distances_between_neighbours_ang": [2.16], "each_atom's_nearest_in_the_slab_ang": ["N 2.05", "N 2.05"], "heights_over_the_clean_slab's_highest_atom_but_H_ang": [1.78, 1.78], "largest_move_of_a_slab_atom_but_H_ang": 0.3, "bader_charge_e": -0.02, "atoms'_Hirshfeld_moments_muB": [1.1, -1.1], "moment_of_the_cell_muB": 0.0, "highest_filled_and_lowest_empty_level_on_the_mesh_from_the_vacuum_eV": [-3.89, -2.84], "binding_within_the_cluster_lifted_off_and_frozen_eV": 2.42, "binding_of_that_frozen_cluster_to_the_slab_eV": 4.23, "distance_to_its_periodic_image_ang": 8.7, "atoms_from_its_middle_ang": ["Mo -0.95 -0.51 0.00", "Mo 0.95 0.51 0.00"], "nearest_slab_atoms_ang": ["N -0.86 -1.62 -1.72", "N 1.83 -0.18 -1.72", "Al -2.33 1.18 -1.70", "Al 0.32 2.60 -1.70", "Al 0.17 -0.30 -2.66", "N -0.71 1.34 -2.71", "Al -2.59 -1.81 -2.56", "Al 2.95 1.15 -2.56"]}, "heaped": {"shape": "a line", "raised_atoms": 1, "distances_between_neighbours_ang": [2.05], "each_atom's_nearest_in_the_slab_ang": ["N 3.77", "N 2.34, N 2.34, Al 2.63"], "heights_over_the_clean_slab's_highest_atom_but_H_ang": [3.48, 1.62], "largest_move_of_a_slab_atom_but_H_ang": 0.24, "bader_charge_e": 0.31, "atoms'_Hirshfeld_moments_muB": [2.8, -2.0], "moment_of_the_cell_muB": 0.0, "highest_filled_and_lowest_empty_level_on_the_mesh_from_the_vacuum_eV": [-4.31, -3.02], "binding_within_the_cluster_lifted_off_and_frozen_eV": 2.57, "binding_of_that_frozen_cluster_to_the_slab_eV": 2.3, "distance_to_its_periodic_image_ang": 9.3, "atoms_from_its_middle_ang": ["Mo 0.20 -0.38 0.93", "Mo -0.20 0.38 -0.93"], "nearest_slab_atoms_ang": ["N -1.09 -1.06 -2.55", "N 1.50 0.33 -2.55", "Al -0.07 0.15 -3.55", "N -0.96 1.81 -3.46", "Al -2.62 1.70 -2.57", "Al 0.06 3.13 -2.57"]}}, "states_in_HSE06+D3(BJ)": {"flat": {"moment_of_the_cell_muB": 0.0, "highest_filled_and_lowest_empty_level_on_the_mesh_from_the_vacuum_eV": [-3.95, -2.46]}, "heaped": {"moment_of_the_cell_muB": 0.0, "highest_filled_and_lowest_empty_level_on_the_mesh_from_the_vacuum_eV": [-4.44, -2.86]}, "clean slab": {"band_edges_from_the_vacuum_on_a_2x2_mesh_through_Gamma_eV": [-6.3, -2.43]}, "D3's_part_of_heaped_less_flat_which_can_jump_with_coordination_eV": 0.26}, "lone_adatom": {"binding_against_the_free_atom_eV": {"r²SCAN+rVV10": 2.19, "PBEsol": 2.94, "rev-vdW-DF2": 2.76, "HSE06+D3(BJ)": 2.35}, "in_r²SCAN+rVV10": {"each_atom's_nearest_in_the_slab_ang": ["N 2.11, N 2.11"], "heights_over_the_clean_slab's_highest_atom_but_H_ang": [1.53], "largest_move_of_a_slab_atom_but_H_ang": 0.3, "bader_charge_e": 0.19, "atoms'_Hirshfeld_moments_muB": [2.3], "moment_of_the_cell_muB": 2.0, "highest_filled_and_lowest_empty_level_on_the_mesh_from_the_vacuum_eV": [-3.8, -2.63]}}, "free_atom's_unpaired_electrons": {"r²SCAN+rVV10": 6.0, "PBEsol": 6.0, "rev-vdW-DF2": 6.0, "HSE06+D3(BJ)": 6.0}, "bulk_metal_cohesive_energy_eV": {"r²SCAN+rVV10": 5.99, "PBEsol": 7.12, "rev-vdW-DF2": 6.76}, "clean_slab_in_r²SCAN+rVV10": {"band_edges_from_the_vacuum_on_a_2x2_mesh_through_Gamma_eV": [-5.83, -2.68]}, "run_times": ["relaxations with a learned potential, and not DFT, 5 runs (97 to 98 atoms): 1 to 10 s each on one shared H100.", "search for a cluster's structures on the learned potential PET-MAD-S v1.6.0, 2 runs (97 to 98 atoms): 367 to 451 s each on 8 vCPUs (AMD EPYC).", "search for a cluster's structures on the learned potential PET-OMat-S v1.0.0, 2 runs (97 to 98 atoms): 145 to 361 s each on 8 vCPUs (AMD EPYC, Intel Xeon).", "r²SCAN+rVV10 points of a first look at a cluster, in the DFT code, 9 runs (97 to 98 atoms): 99 to 285 s each on 8 vCPUs (AMD EPYC, Intel Xeon).", "r²SCAN+rVV10 points of a first look at a cluster (first steps chosen on PET-MAD-S v1.6.0, corrected to them), in the DFT code, 4 runs (97 to 98 atoms): 111 to 407 s each on 8 vCPUs (AMD EPYC, Intel Xeon).", "r²SCAN+rVV10 points of a first look at a cluster (first steps chosen on PET-OMat-S v1.0.0, corrected to them), in the DFT code, 5 runs (97 to 98 atoms): 126 to 229 s each on 8 vCPUs (AMD EPYC).", "r²SCAN+rVV10 points that relax a cluster (first steps chosen on PET-OMat-S v1.0.0, corrected to them), in the DFT code, 3 runs (98 atoms): 166 to 789 s each on 8 vCPUs (AMD EPYC).", "r²SCAN+rVV10 points that relax a cluster (first steps chosen on PET-MAD-S v1.6.0, corrected to them), in the DFT code, 2 runs (97 to 98 atoms): 110 to 186 s each on 8 vCPUs (AMD EPYC).", "r²SCAN+rVV10 points that relax a cluster, with the search for lower states (first steps chosen on PET-OMat-S v1.0.0, corrected to them), in the DFT code, 3 runs (98 atoms): 304 to 952 s each on 16 vCPUs (AMD EPYC, Intel Xeon).", "PBEsol points that relax a cluster, with the search for lower states (first steps chosen on PET-OMat-S v1.0.0, corrected to them), in the DFT code, 2 runs (98 atoms): 179 to 352 s each on 16 vCPUs (AMD EPYC).", "rev-vdW-DF2 points that relax a cluster, with the search for lower states (first steps chosen on PET-OMat-S v1.0.0, corrected to them), in the DFT code, 2 runs (98 atoms): 360 to 715 s each on 16 vCPUs (AMD EPYC).", "HSE06+D3(BJ) single point of a cluster on its slab, with the search for lower states, in the DFT code, 3 runs (97 to 98 atoms): 39 to 51 s each on one H200.", "r²SCAN+rVV10 single points of a cluster lifted off its slab, with the search for lower states, in the DFT code, 2 runs (2 atoms): 91 to 162 s each on 8 vCPUs (AMD EPYC).", "rev-vdW-DF2 points that relax a cluster, with the search for lower states, in the DFT code (98 atoms): 191 s on 16 vCPUs (AMD EPYC).", "r²SCAN+rVV10 relaxation of a clean slab (96 atoms): 105 s on 16 vCPUs (AMD EPYC).", "test of whether clusters break a slab's bonds, on the learned potential PET-MAD-S v1.6.0 (100 atoms): 151 s on 4 vCPUs (AMD EPYC).", "test of whether clusters break a slab's bonds, on the learned potential PET-OMat-S v1.0.0 (100 atoms): 128 s on 4 vCPUs (AMD EPYC).", "drawing of a cluster's random starts, 14 runs (97 to 102 atoms): 1 to 2 s each on 4 vCPUs (AMD EPYC, Intel Xeon).", "r²SCAN+rVV10 points that relax a cluster, in the DFT code, 3 runs (97 atoms): 36 to 49 s each on 8 vCPUs (AMD EPYC).", "r²SCAN+rVV10 points that relax a cluster, with the search for lower states (first steps chosen on PET-MAD-S v1.6.0, corrected to them), in the DFT code (97 atoms): 190 s on 16 vCPUs (AMD EPYC).", "r²SCAN+rVV10 points that relax a cluster, with the search for lower states, in the DFT code (97 atoms): 151 s on 16 vCPUs (AMD EPYC).", "PBEsol relaxation of a clean slab, 2 runs (96 atoms): 12 to 35 s each on 16 vCPUs (AMD EPYC).", "PBEsol points that relax a cluster, with the search for lower states (first steps chosen on PET-MAD-S v1.6.0, corrected to them), in the DFT code (97 atoms): 137 s on 16 vCPUs (AMD EPYC).", "rev-vdW-DF2 relaxation of a clean slab, 2 runs (96 atoms): 19 to 56 s each on 16 vCPUs (AMD EPYC).", "rev-vdW-DF2 points that relax a cluster, with the search for lower states (first steps chosen on PET-MAD-S v1.6.0, corrected to them), in the DFT code (97 atoms): 163 s on 16 vCPUs (AMD EPYC).", "r²SCAN+rVV10 single point of a clean slab, with the search for lower states, in the DFT code (96 atoms): 53 s on 16 vCPUs (AMD EPYC).", "r²SCAN+rVV10 states of a free atom in the DFT code (1 atoms): 32 s on 8 vCPUs (AMD EPYC).", "r²SCAN+rVV10 relaxation of a bulk metal in the DFT code (1 atoms): 11 s on 8 vCPUs (AMD EPYC).", "r²SCAN+rVV10 single point of a clean slab, for its band edges, in the DFT code (96 atoms): 10 s on one H200.", "PBEsol single point of a clean slab, with the search for lower states, in the DFT code (96 atoms): 61 s on 16 vCPUs (AMD EPYC).", "PBEsol states of a free atom in the DFT code (1 atoms): 13 s on 8 vCPUs (AMD EPYC).", "PBEsol relaxation of a bulk metal in the DFT code (1 atoms): 8 s on 8 vCPUs (AMD EPYC).", "rev-vdW-DF2 single point of a clean slab, with the search for lower states, in the DFT code (96 atoms): 62 s on 16 vCPUs (AMD EPYC).", "rev-vdW-DF2 states of a free atom in the DFT code (1 atoms): 24 s on 8 vCPUs (AMD EPYC).", "rev-vdW-DF2 relaxation of a bulk metal in the DFT code (1 atoms): 8 s on 8 vCPUs (AMD EPYC).", "HSE06+D3(BJ) single point of a clean slab, with the search for lower states, in the DFT code (96 atoms): 27 s on one H200.", "HSE06+D3(BJ) states of a free atom in the DFT code (1 atoms): 25 s on 8 vCPUs (AMD EPYC).", "HSE06+D3(BJ) single point of a clean slab, for its band edges, in the DFT code (96 atoms): 9 s on one H100."]}